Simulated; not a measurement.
{"property": "binding of a point defect to a dislocation", "host": "Mo", "host_structure": "bcc", "dislocation": "1/2⟨111⟩ screw dislocation", "burgers_vector": "1/2⟨111⟩, 2.71 Å long", "line": "⟨111⟩", "defect": "Sn in place of Mo", "series": ["Substitutes for Mo, and its vacancy, at the 1/2⟨111⟩ screw dislocation in Mo, by defect", "Sn in place of Mo at the dislocations of Mo, by dislocation", "Substitutional Sn at the 1/2⟨111⟩ screw dislocation in bcc elements, by host"], "definition": "The defect's energy in the perfect crystal less that at its best place found at the core, each over the same cell without it, so that a positive value means attraction. The defect is defined by the atoms added and removed, and may take any shape.", "cell": "A periodic cell of 693 atoms, 8.1 Å long along the line, has two straight dislocations of opposite sign. Each lies 24 Å from the nearest other, and the cell was strained to cancel its mean normal stresses across the line, which leaves shear stresses of up to 0.2 GPa. One dislocation takes the defect.", "method": "Plane-wave PAW DFT in our DFT code, at 0 K, with no vibrations or spin–orbit coupling. Every run has a cutoff of 330 eV (the middle of its fade, and below the program's default for many elements) and Gaussian smearing of 0.25 eV. PBEsol relaxed the structures, at its own lattice. The values in r²SCAN and RPBE are single points on those, scaled to each one's own volume. Each supercell's energy follows our DFT code's search for lower electronic states, magnetic ones included. The reference is a perfect supercell of 216 atoms with the same length along the line. Forces are under 0.02 eV/Å, with the atoms over 11 Å across the line from the defect held, on a 1×1×2 k-mesh that is shifted by a quarter step. Half-shifted meshes of 2×2×6 and 3×3×8 in the two cells, run from the same moments with no new search, change PBEsol's binding by +0.13 eV, which is added to each method's value. They also decide between places within 0.08 eV.", "search": "At the core the learned potential PET-MAD made 23 relaxations, from unlike sites and from random leaps. DFT relaxed 5 structures: the lowest of those and some sites picked for their strain or bonding. The perfect crystal was searched likewise, with 1 in DFT.", "known_errors": "This kind of calculation narrowly missed its check against measurements. r²SCAN gave 9 of 13 bindings within a factor of 1.5 (median error 18%), while H in Al, N in Fe, O in Ta and Ag in Al were 36 to 70% too weak. Differences between like cases had 13 of 16 signs right, but a median error of 53%, where 50% was allowed. That covers only the hosts Al, Fe, Ni, Cu, Ag, Ta and W. In a test with embedded-atom potentials, this cell bound a vacancy 0% more strongly in W and 6% more strongly in Fe than a cell over twice as wide. In 5 DFT repeats, a line at least half as long again changed the binding by 0.015 eV (3%) on average. In 11 random cases, a search twice as wide and from another seed changed none by over 0.03 eV (3%). On nine bindings in Al, Cu, Mo and W, eight of them in smaller cells, r²SCAN in VASP differed by 0.012 eV (2%) on average, and by at most 0.035 eV (9%). On 27 in Al, Nb and Ta it differed by 0.029 eV (4%) on average, and most for Fe, whose moments differed too: by 0.12 eV (14%) in Ta, and by 0.23 eV in Nb, where our DFT code found no binding. In 58 tests of r²SCAN, PBEsol and RPBE on small cells, these settings gave forces within 0.5% of those at 600 eV with the default cores.", "binding_energy_eV": {"PBEsol": 0.58, "r²SCAN": 0.59, "RPBE": 0.58}, "agreement": "All find attraction. They span 0.01 eV, or 2% of their mean size.", "by_place": {"about": "PBEsol's binding at each unlike place that it relaxed, on the relaxations' mesh, plus the finer meshes' change of the best place's binding. So the other rows can be 0.1 eV off.", "columns": ["x from the core's middle (Å)", "y", "the clean site's volume (% over the crystal's)", "nearest atoms", "binding (eV)"], "rows": [[0.0, 1.6, 3.3, "12 Mo at 2.71–3.19 Å", 0.58], [-1.3, 3.7, 0.8, "13 Mo at 2.72–3.32 Å", 0.44], [0.0, -3.0, 1.6, "12 Mo at 2.73–3.18 Å", 0.3], [0.0, 10.4, -0.2, "14 Mo at 2.74–3.22 Å", 0.12], [-12.9, -11.8, 0.1, "14 Mo at 2.77–3.13 Å", 0.07, "between the dislocations"]]}, "structures_in_PBEsol": {"about": "Of the main states. Atoms are given in Å from the guest, with z along the line, and at the core y normal to {110}. The crystal's nearest neighbours are 2.71 Å apart. A Löwdin charge depends on its basis, and suits only a comparison of the two places.", "clean_core": {"atoms_unlike_the_crystal's_by_common_neighbour_analysis_in_2.71_ang_of_line": {"other": 3}}, "at_the_core": {"ang_from_the_core's_middle": 1.6, "clean_site's_Voronoi_volume_percent_over_the_crystal's": 3.3, "nearest_atoms": "12 Mo at 2.71–3.19 Å", "ang_off_its_site": 0.0, "host_atoms_that_moved_over_0.3_bonds": 0, "Lowdin_charge_e": -0.37, "moment_added_to_the_cell_muB": 0.0, "atoms": ["Sn 0.00 0.00 0.00", "Mo -2.68 -0.01 -0.40", "Mo 2.68 -0.01 0.40", "Mo 1.34 -2.27 0.93", "Mo -1.34 -2.27 -0.93", "Mo -0.06 0.01 2.80", "Mo 0.06 0.01 -2.80", "Mo -1.33 2.24 1.10", "Mo 1.34 2.24 -1.10", "Mo -1.27 2.20 -1.63", "Mo 1.27 2.20 1.63", "Mo -1.33 -2.27 1.81", "Mo 1.33 -2.27 -1.81", "Mo -2.64 -0.03 2.32", "Mo 2.64 -0.03 -2.32", "Mo -2.60 -0.03 -3.12", "Mo 2.60 -0.03 3.12"]}, "in_the_perfect_crystal": {"nearest_atoms": "14 Mo at 2.77–3.12 Å", "ang_off_its_site": 0.0, "host_atoms_that_moved_over_0.3_bonds": 0, "Lowdin_charge_e": -0.36, "moment_added_to_the_cell_muB": 0.0, "atoms": ["Sn 0.00 0.00 0.00", "Mo 0.00 0.00 -2.77", "Mo 0.00 0.00 2.77", "Mo -2.62 0.00 -0.93", "Mo 2.62 0.00 0.93", "Mo -1.31 -2.27 0.93", "Mo 1.31 2.27 -0.93", "Mo 1.31 -2.27 -0.93", "Mo -1.31 2.27 0.93", "Mo 1.27 -2.20 1.80", "Mo -1.27 -2.20 -1.80", "Mo -1.27 2.20 -1.80", "Mo 2.55 0.00 -1.80", "Mo 1.27 2.21 1.80", "Mo -2.55 0.00 1.80"]}}, "run_times": ["PBEsol relaxation of the host alone in the dipole's cell, with a search for lower electronic states, in our DFT code (693 atoms): 229 s on one H100.", "a search of a defect's sites and shapes, with the learned potential PET-MAD, 2 runs (216 to 693 atoms): 56 to 71 s each on 16 vCPUs (AMD EPYC, Intel Xeon).", "PBEsol relaxation of the defect in the dipole's cell, with a search for lower electronic states, in our DFT code (693 atoms): 212 s on one H100.", "PBEsol relaxation of the defect in the dipole's cell, with a search for lower electronic states, in our DFT code, 4 runs (693 atoms): 208 to 223 s each on one H200.", "PBEsol single point of the host alone in the dipole's cell, on a finer mesh, in our DFT code (693 atoms): 78 s on one H200.", "PBEsol single point of the defect in the dipole's cell, on a finer mesh, in our DFT code (693 atoms): 82 s on one H200.", "r²SCAN single point of the defect in the dipole's cell, with a search for lower electronic states, in our DFT code (693 atoms): 335 s on one H200.", "r²SCAN single point of the host alone in the dipole's cell, with a search for lower electronic states, in our DFT code (693 atoms): 332 s on one H200.", "RPBE single point of the defect in the dipole's cell, with a search for lower electronic states, in our DFT code (693 atoms): 182 s on one H200.", "RPBE single point of the host alone in the dipole's cell, with a search for lower electronic states, in our DFT code (693 atoms): 180 s on one H200.", "PBEsol relaxation of the host alone in the perfect supercell, with a search for lower electronic states, in our DFT code (216 atoms): 694 s on 16 vCPUs (AMD EPYC).", "PBEsol relaxation of the defect in the perfect supercell, with a search for lower electronic states, in our DFT code (216 atoms): 737 s on 16 vCPUs (AMD EPYC).", "PBEsol single point of the host alone in the perfect supercell, on a finer mesh, in our DFT code (216 atoms): 24 s on one H100.", "PBEsol single point of the defect in the perfect supercell, on a finer mesh, in our DFT code (216 atoms): 25 s on one H200.", "r²SCAN single point of the defect in the perfect supercell, with a search for lower electronic states, in our DFT code (216 atoms): 1,221 s on 16 vCPUs (AMD EPYC).", "r²SCAN single point of the host alone in the perfect supercell, with a search for lower electronic states, in our DFT code (216 atoms): 1,395 s on 16 vCPUs (AMD EPYC).", "RPBE single point of the defect in the perfect supercell, with a search for lower electronic states, in our DFT code (216 atoms): 630 s on 16 vCPUs (AMD EPYC).", "RPBE single point of the host alone in the perfect supercell, with a search for lower electronic states, in our DFT code (216 atoms): 748 s on 16 vCPUs (AMD EPYC)."]}